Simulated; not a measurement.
{"material": "P-4m2 Si₃Ge(110) [diamond structure (100)] on P6₃/mmc WSe₂(0001)", "family": "junctions of semiconductors and insulators", "design": {"substrate": "WSe2", "film": "Si3Ge", "fit": 1}, "method": "One abrupt interface between two stoichiometric slabs in vacuum, at 0 K, with the film strained to the substrate. Indices are on the axes of each space group's standard setting. Each crystal was relaxed beforehand in r²SCAN+rVV10 in VASP. The learned potential PET-MAD ranked its faces and endings, and with D3 chose the arrangement, and but for magnetic metals and some other magnets set the film's thinning and inner displacements and each slab's far face, which DFT holds as they are. r²SCAN+rVV10 in our DFT code (PAW, 480 eV, dipole correction) relaxed up to 6 Å on each side of the interface, and the same atoms of each slab alone, for up to three pairs of endings. The values are those of the pair with the highest work of separation less the cost of its two cuts, which is the potential's less what the bare slabs gain in DFT. Band edges are those of the unstrained bulk crystals in HSE06, plus any spin–orbit shift from r²SCAN in VASP, lined up by the atoms' potentials in each slab's middle, and followed to the interface along any field there.", "check_against_measurements": {"summary": "The valence offsets were compared with published measurements on 103 pairs, whatever face was measured, and the conduction offsets on 40, many of them derived from measured gaps. They were 0.91 and 0.93 eV off (root mean square). Half of the valence offsets were within 0.38 eV, but 19 missed by over 1 eV, and the worst by 3.9 eV. Sorted afterwards, those with a face that is said to be made neutral by a partly filled plane, or with a warning of a field, did no better than predicting no change, and those with a gap of over 6 eV were about 1.2 eV off. The work and the dipole are unchecked. About a fifth of the library was added after this comparison: most of its magnets, ordered alloys and semimetals, every crystal of over 24 atoms, and those with Pr, Nd or a noble gas.", "properties": {"valence offset": {"bar": "missed, with a mean error in a change of 0.92 eV, against a bar of 0.35 and 1.76 for predicting no change", "least_change_taken_as_resolved": "0.95 eV"}, "conduction offset": {"bar": "missed, with a mean error in a change of 0.70 eV, against a bar of 0.35 and 1.42 for predicting no change", "least_change_taken_as_resolved": "0.95 eV"}}}, "warnings": ["Under this face, Si₃Ge's ordered cell has planes with unlike shares of Si and Ge, where a random alloy's are alike. So its bare levels and the values belong to this ordering and ending, and needn't be the alloy's.", "Si₃Ge is a small ordered cell, which stands for a crystal whose mixed atoms are usually disordered. Its gap and band edges may differ from a random one's by a few tenths of an eV.", "Nothing tests how far the two crystals would react in time, or whether this interface could be grown. Other faces, endings or oxygen contents can give very different values."], "caution": "Some of these results are doubtful; see the notes after them.", "substrate": {"formula": "WSe2", "space_group": "P6_3/mmc", "lattice_lengths_A": [3.299, 3.299, 13.083], "face": "(0001)", "cells_in_the_ending": 1, "outer_planes_before_relaxing": "Se, W at 1.7 Å", "on_the_relaxed_bare_face": "each element's outermost atom lies at a depth of 0.0 Å for Se and 1.7 Å for W", "hse06_gap_eV": 1.42, "r2scan_rvv10_gap_without_spin_orbit_coupling_eV": 1.12, "spin_orbit_coupling_included": true, "bare_ionisation_energy_eV": 5.12, "bare_electron_affinity_eV": 3.7}, "film": {"formula": "Si3Ge", "space_group": "P-4m2", "lattice_lengths_A": [3.868, 3.868, 5.496], "face": "(110)", "cells_in_the_ending": 1, "outer_planes_before_relaxing": "Si, SiGe at 1.4 Å, Si₂ at 2.7 Å (the cut goes through a plane of Si₂, and leaves it partly filled, with Si)", "on_the_relaxed_bare_face": "each element's outermost atom lies at a depth of 0.0 Å for Si and 0.4 Å for Ge", "note": "The lattice lengths are the unstrained crystal's, and the bare levels the strained film's.", "hse06_gap_eV": 0.82, "r2scan_rvv10_gap_without_spin_orbit_coupling_eV": 0.47, "spin_orbit_coupling_included": true, "bare_ionisation_energy_eV": 5.12, "bare_electron_affinity_eV": 4.3}, "fit": "3 cells of Si₃Ge(110) on 10 of WSe₂(0001), with [001] along [1-100], in 94.3 Å² and 240 atoms; the film is strained by +4.0% and +0.5% in the plane and −1.9% along its normal", "values": {"valence_offset_eV": 0.59, "conduction_offset_eV": 0.0, "work_of_separation_J_per_m2": 0.4, "shortest_distance_across_A": 2.77, "interface_dipole_eV": 0.6, "alignment": "between types I and II, as the two conduction edges are nearly level"}, "standard_errors": {}, "definitions": {"valence_offset_eV": "The film's valence edge less the substrate's.", "conduction_offset_eV": "The film's conduction edge less the substrate's.", "work_of_separation_J_per_m2": "The energy to part the interface into two relaxed slabs, with the film still strained.", "shortest_distance_across_A": "The shortest distance between an atom of the substrate and one of the film.", "interface_dipole_eV": "How far joining raises the film's levels against the substrate's, from where a common vacuum level puts them."}, "search": ["the learned potential PET-MAD, with D3's dispersion, relaxed 32 placings, and has a work of separation of 0.44 J/m² for this one", "WSe₂ ends, before relaxing and in one cell of its face, in Se, W at 1.7 Å", "Si₃Ge ends, before relaxing and in one cell of its face, in Si, SiGe at 1.4 Å, Si₂ at 2.7 Å (the cut goes through a plane of Si₂, and leaves it partly filled, with Si)", "Si₃Ge's indices are on its ordered cell's axes, and its (110) is the (100) face of its parent diamond structure", "the far face of Si₃Ge, away from the interface, is capped with hydrogen, which the count of atoms includes"], "other_endings": [], "bonding": "shortest distance across 2.77 Å (Si–Se, the film's atom first); contacts within 1.17 times their covalent radii and 0.7 Å of both atoms' shortest: none", "structure": {"cell_A": [[0.0, 5.715, 0.0], [-16.497, 0.0, 0.0], [0.0, 0.0, 64.0]], "symbols": "Se W Se Se W Se Se W Se Se W Se Se W Se Se W Se Se W Se Se W Se Se W Se Se W Se Se W Se Se W Se Se W Se Se W Se Se W Se Se W Se Se W Se Se W Se Se W Se Se W Se Se W Se Se W Se Se W Se Se W Se Se W Se Se W Se Se W Se Se W Se Se W Se Se W Se Se W Se Se W Se Se W Se Se W Se Se W Se Se W Se Se W Se Se W Se Se W Se Se W Se Si Ge Si Si Si Ge Si Si Si Ge Si Si Si Ge Si Si Si Ge Si Si Si Ge Si Si Si Ge Si Si Si Ge Si Si Si Ge Si Si H H H H Si Ge Si Si Si Ge Si Si Si Ge Si Si Si Ge Si Si Si Ge Si Si Si Ge Si Si Si Ge Si Si Si Ge Si Si Si Ge Si Si H H H H Si Ge Si Si Si Ge Si Si Si Ge Si Si Si Ge Si Si Si Ge Si Si Si Ge Si Si Si Ge Si Si Si Ge Si Si Si Ge Si Si H H H H", "substrate_atoms": 120, "positions_from_the_learned_potential_A": [[-11.54, 0.95, 6.96], [-13.19, 1.9, 8.63], [-11.54, 0.95, 10.29], [-13.2, 1.9, 13.6], [-11.55, 0.95, 15.27], [-13.2, 1.9, 16.93], [-11.55, 0.95, 20.14], [-13.2, 1.9, 21.81], [-11.55, 0.95, 23.48], [-13.21, 1.92, 26.77], [-11.59, 0.94, 28.46], [-13.22, 1.92, 30.12], [-13.19, 3.8, 6.96], [-14.84, 4.76, 8.63], [-13.19, 3.8, 10.29], [-14.85, 4.76, 13.6], [-13.2, 3.81, 15.27], [-14.85, 4.76, 16.93], [-13.2, 3.81, 20.14], [-14.85, 4.76, 21.81], [-13.2, 3.81, 23.48], [-14.86, 4.78, 26.77], [-13.22, 3.82, 28.45], [-14.86, 4.79, 30.11], [-8.24, 0.95, 6.96], [-9.89, 1.9, 8.63], [-8.24, 0.95, 10.29], [-9.9, 1.9, 13.6], [-8.25, 0.95, 15.27], [-9.9, 1.9, 16.93], [-8.25, 0.95, 20.14], [-9.9, 1.9, 21.81], [-8.25, 0.95, 23.48], [-9.92, 1.91, 26.8], [-8.26, 0.95, 28.46], [-9.95, 1.9, 30.11], [-9.89, 3.8, 6.96], [-11.54, 4.76, 8.63], [-9.89, 3.8, 10.29], [-11.55, 4.76, 13.6], [-9.9, 3.81, 15.27], [-11.55, 4.76, 16.93], [-9.9, 3.81, 20.14], [-11.55, 4.76, 21.81], [-9.9, 3.81, 23.48], [-11.56, 4.76, 26.79], [-9.92, 3.83, 28.46], [-11.58, 4.75, 30.11], [-4.94, 0.95, 6.96], [-6.59, 1.9, 8.63], [-4.95, 0.95, 10.29], [-6.6, 1.9, 13.6], [-4.95, 0.95, 15.27], [-6.6, 1.9, 16.93], [-4.95, 0.95, 20.14], [-6.6, 1.9, 21.81], [-4.95, 0.95, 23.48], [-6.63, 1.91, 26.79], [-4.99, 0.95, 28.45], [-6.63, 1.92, 30.12], [-6.59, 3.8, 6.96], [-8.24, 4.76, 8.63], [-6.59, 3.8, 10.29], [-8.25, 4.76, 13.6], [-6.6, 3.81, 15.27], [-8.25, 4.76, 16.93], [-6.6, 3.81, 20.14], [-8.25, 4.76, 21.81], [-6.6, 3.81, 23.48], [-8.28, 4.77, 26.79], [-6.63, 3.82, 28.46], [-8.27, 4.77, 30.13], [-1.64, 0.95, 6.96], [-3.3, 1.9, 8.63], [-1.65, 0.95, 10.29], [-3.3, 1.9, 13.6], [-1.65, 0.95, 15.27], [-3.3, 1.9, 16.93], [-1.65, 0.95, 20.14], [-3.3, 1.9, 21.81], [-1.65, 0.95, 23.48], [-3.33, 1.9, 26.78], [-1.7, 0.97, 28.45], [-3.35, 1.9, 30.11], [-3.29, 3.8, 6.96], [-4.95, 4.76, 8.63], [-3.3, 3.8, 10.29], [-4.95, 4.76, 13.6], [-3.3, 3.81, 15.27], [-4.95, 4.76, 16.93], [-3.3, 3.81, 20.14], [-4.95, 4.76, 21.81], [-3.3, 3.81, 23.48], [-4.99, 4.76, 26.78], [-3.36, 3.8, 28.45], [-4.99, 4.77, 30.12], [-14.84, 0.95, 6.96], [-16.49, 1.9, 8.63], [-14.84, 0.95, 10.29], [-0.0, 1.9, 13.6], [-14.85, 0.95, 15.27], [-0.0, 1.9, 16.93], [-14.85, 0.95, 20.14], [-0.0, 1.9, 21.81], [-14.85, 0.95, 23.48], [-0.03, 1.92, 26.78], [-14.85, 0.96, 28.44], [-16.49, 1.93, 30.06], [-16.49, 3.8, 6.96], [-1.65, 4.76, 8.63], [-16.49, 3.8, 10.29], [-1.65, 4.76, 13.6], [-0.0, 3.81, 15.27], [-1.65, 4.76, 16.93], [-0.0, 3.81, 20.14], [-1.65, 4.76, 21.81], [-0.0, 3.81, 23.48], [-1.69, 4.77, 26.79], [-0.01, 3.84, 28.44], [-1.7, 4.74, 30.08], [-10.25, 4.79, 56.15], [-6.1, 0.46, 54.82], [-8.95, 3.46, 54.77], [-7.52, 4.8, 53.46], [-10.31, 2.0, 53.49], [-8.91, 0.55, 52.14], [-6.17, 3.39, 52.12], [-10.29, 4.8, 50.79], [-7.55, 2.01, 50.78], [-6.17, 0.55, 49.45], [-8.92, 3.41, 49.44], [-7.54, 4.81, 48.1], [-10.29, 2.0, 48.1], [-8.92, 0.55, 46.76], [-6.17, 3.41, 46.76], [-10.29, 4.81, 45.42], [-7.55, 2.0, 45.42], [-6.17, 0.55, 44.08], [-8.92, 3.41, 44.08], [-7.54, 4.81, 42.74], [-10.29, 2.0, 42.74], [-8.92, 0.55, 41.4], [-6.17, 3.41, 41.4], [-10.29, 4.81, 40.06], [-7.55, 2.0, 40.06], [-6.17, 0.55, 38.72], [-8.92, 3.41, 38.72], [-7.57, 4.83, 37.37], [-10.28, 2.01, 37.32], [-8.87, 0.58, 35.93], [-6.19, 3.5, 36.02], [-10.31, 4.84, 34.58], [-7.43, 2.07, 34.59], [-5.66, 1.04, 33.15], [-8.84, 3.48, 33.28], [-10.34, 1.92, 32.56], [-11.13, 3.96, 57.01], [-9.37, 5.61, 57.04], [-6.97, 1.24, 55.8], [-8.11, 2.64, 55.69], [-15.74, 4.79, 56.15], [-11.6, 0.46, 54.82], [-14.45, 3.46, 54.77], [-13.02, 4.8, 53.46], [-15.8, 2.0, 53.49], [-14.41, 0.55, 52.14], [-11.67, 3.39, 52.12], [-15.79, 4.8, 50.79], [-13.05, 2.01, 50.78], [-11.67, 0.55, 49.45], [-14.42, 3.41, 49.44], [-13.04, 4.81, 48.1], [-15.79, 2.0, 48.1], [-14.42, 0.55, 46.76], [-11.67, 3.41, 46.76], [-15.79, 4.81, 45.42], [-13.04, 2.0, 45.42], [-11.67, 0.55, 44.08], [-14.42, 3.41, 44.08], [-13.04, 4.81, 42.74], [-15.79, 2.0, 42.74], [-14.42, 0.55, 41.4], [-11.67, 3.41, 41.4], [-15.79, 4.81, 40.06], [-13.04, 2.0, 40.06], [-11.67, 0.55, 38.72], [-14.42, 3.41, 38.72], [-13.03, 4.79, 37.37], [-15.77, 2.0, 37.38], [-14.37, 0.57, 36.04], [-11.66, 3.42, 35.97], [-15.73, 4.78, 34.73], [-13.04, 2.0, 34.59], [-11.98, 0.29, 33.15], [-14.45, 3.42, 33.29], [-16.45, 2.41, 32.51], [-0.13, 3.96, 57.01], [-14.87, 5.61, 57.04], [-12.47, 1.24, 55.8], [-13.61, 2.64, 55.69], [-4.75, 4.79, 56.15], [-0.6, 0.46, 54.82], [-3.45, 3.46, 54.77], [-2.02, 4.8, 53.46], [-4.81, 2.0, 53.49], [-3.41, 0.55, 52.14], [-0.67, 3.39, 52.12], [-4.79, 4.8, 50.79], [-2.05, 2.01, 50.78], [-0.67, 0.55, 49.45], [-3.42, 3.41, 49.44], [-2.04, 4.81, 48.1], [-4.8, 2.0, 48.1], [-3.42, 0.55, 46.76], [-0.67, 3.41, 46.76], [-4.79, 4.81, 45.42], [-2.05, 2.0, 45.42], [-0.67, 0.55, 44.08], [-3.42, 3.41, 44.08], [-2.04, 4.81, 42.74], [-4.8, 2.0, 42.74], [-3.42, 0.55, 41.4], [-0.67, 3.41, 41.4], [-4.79, 4.81, 40.06], [-2.05, 2.0, 40.06], [-0.67, 0.55, 38.72], [-3.42, 3.41, 38.72], [-2.03, 4.77, 37.41], [-4.83, 2.04, 37.37], [-3.45, 0.49, 36.14], [-0.65, 3.39, 36.06], [-4.81, 4.89, 34.65], [-2.1, 1.94, 34.82], [-0.81, 0.37, 33.48], [-1.77, 4.02, 32.49], [-3.73, 3.09, 33.52], [-5.63, 3.96, 57.01], [-3.88, 5.61, 57.04], [-1.48, 1.24, 55.8], [-2.61, 2.64, 55.69]], "relaxed_positions_A": [[-11.54, 0.95, 6.96], [-13.19, 1.9, 8.63], [-11.54, 0.95, 10.29], [-13.2, 1.9, 13.6], [-11.55, 0.95, 15.27], [-13.2, 1.9, 16.93], [-11.55, 0.95, 20.14], [-13.2, 1.9, 21.81], [-11.55, 0.95, 23.48], [-13.22, 1.91, 26.67], [-11.56, 0.98, 28.34], [-13.2, 1.91, 30.02], [-13.19, 3.8, 6.96], [-14.84, 4.76, 8.63], [-13.19, 3.8, 10.29], [-14.85, 4.76, 13.6], [-13.2, 3.81, 15.27], [-14.85, 4.76, 16.93], [-13.2, 3.81, 20.14], [-14.85, 4.76, 21.81], [-13.2, 3.81, 23.48], [-14.88, 4.77, 26.69], [-13.23, 3.81, 28.34], [-14.84, 4.78, 30.03], [-8.24, 0.95, 6.96], [-9.89, 1.9, 8.63], [-8.24, 0.95, 10.29], [-9.9, 1.9, 13.6], [-8.25, 0.95, 15.27], [-9.9, 1.9, 16.93], [-8.25, 0.95, 20.14], [-9.9, 1.9, 21.81], [-8.25, 0.95, 23.48], [-9.9, 1.91, 26.68], [-8.27, 0.95, 28.37], [-9.92, 1.91, 30.03], [-9.89, 3.8, 6.96], [-11.54, 4.76, 8.63], [-9.89, 3.8, 10.29], [-11.55, 4.76, 13.6], [-9.9, 3.81, 15.27], [-11.55, 4.76, 16.93], [-9.9, 3.81, 20.14], [-11.55, 4.76, 21.81], [-9.9, 3.81, 23.48], [-11.56, 4.76, 26.68], [-9.9, 3.8, 28.35], [-11.57, 4.77, 29.96], [-4.94, 0.95, 6.96], [-6.59, 1.9, 8.63], [-4.95, 0.95, 10.29], [-6.6, 1.9, 13.6], [-4.95, 0.95, 15.27], [-6.6, 1.9, 16.93], [-4.95, 0.95, 20.14], [-6.6, 1.9, 21.81], [-4.95, 0.95, 23.48], [-6.6, 1.91, 26.72], [-4.97, 0.95, 28.41], [-6.64, 1.91, 30.06], [-6.59, 3.8, 6.96], [-8.24, 4.76, 8.63], [-6.59, 3.8, 10.29], [-8.25, 4.76, 13.6], [-6.6, 3.81, 15.27], [-8.25, 4.76, 16.93], [-6.6, 3.81, 20.14], [-8.25, 4.76, 21.81], [-6.6, 3.81, 23.48], [-8.25, 4.76, 26.7], [-6.62, 3.81, 28.39], [-8.28, 4.76, 30.05], [-1.64, 0.95, 6.96], [-3.3, 1.9, 8.63], [-1.65, 0.95, 10.29], [-3.3, 1.9, 13.6], [-1.65, 0.95, 15.27], [-3.3, 1.9, 16.93], [-1.65, 0.95, 20.14], [-3.3, 1.9, 21.81], [-1.65, 0.95, 23.48], [-3.33, 1.91, 26.74], [-1.68, 0.97, 28.4], [-3.33, 1.9, 30.09], [-3.29, 3.8, 6.96], [-4.95, 4.76, 8.63], [-3.3, 3.8, 10.29], [-4.95, 4.76, 13.6], [-3.3, 3.81, 15.27], [-4.95, 4.76, 16.93], [-3.3, 3.81, 20.14], [-4.95, 4.76, 21.81], [-3.3, 3.81, 23.48], [-4.96, 4.77, 26.74], [-3.34, 3.8, 28.41], [-4.99, 4.76, 30.09], [-14.84, 0.95, 6.96], [-16.49, 1.9, 8.63], [-14.84, 0.95, 10.29], [0.0, 1.9, 13.6], [-14.85, 0.95, 15.27], [0.0, 1.9, 16.93], [-14.85, 0.95, 20.14], [0.0, 1.9, 21.81], [-14.85, 0.95, 23.48], [-0.04, 1.92, 26.72], [-14.85, 0.96, 28.35], [-16.48, 1.92, 30.03], [-16.49, 3.8, 6.96], [-1.65, 4.76, 8.63], [-16.49, 3.8, 10.29], [-1.65, 4.76, 13.6], [0.0, 3.81, 15.27], [-1.65, 4.76, 16.93], [0.0, 3.81, 20.14], [-1.65, 4.76, 21.81], [0.0, 3.81, 23.48], [-1.69, 4.77, 26.75], [-0.01, 3.82, 28.39], [-1.68, 4.75, 30.06], [-10.24, 4.91, 56.41], [-6.09, 0.58, 55.08], [-8.94, 3.57, 55.03], [-7.51, 4.92, 53.72], [-10.3, 2.11, 53.75], [-8.9, 0.67, 52.4], [-6.16, 3.51, 52.38], [-10.28, 4.91, 51.05], [-7.54, 2.12, 51.04], [-6.16, 0.66, 49.71], [-8.91, 3.52, 49.7], [-7.53, 4.92, 48.36], [-10.28, 2.12, 48.36], [-8.91, 0.66, 47.02], [-6.16, 3.52, 47.02], [-10.28, 4.92, 45.68], [-7.54, 2.12, 45.68], [-6.16, 0.66, 44.34], [-8.91, 3.52, 44.34], [-7.53, 4.92, 43.0], [-10.28, 2.12, 43.0], [-8.91, 0.66, 41.66], [-6.16, 3.52, 41.66], [-10.28, 4.92, 40.32], [-7.54, 2.12, 40.32], [-6.16, 0.66, 38.98], [-8.91, 3.52, 38.98], [-7.51, 4.92, 37.62], [-10.26, 2.11, 37.6], [-8.76, 0.72, 36.22], [-6.19, 3.61, 36.16], [-10.28, 4.87, 35.13], [-7.41, 2.16, 34.68], [-5.55, 1.21, 33.25], [-9.52, 3.07, 33.68], [-11.09, 1.14, 33.81], [-11.12, 4.07, 57.27], [-9.37, 5.73, 57.3], [-6.96, 1.36, 56.06], [-8.1, 2.76, 55.95], [-15.73, 4.91, 56.41], [-11.59, 0.58, 55.08], [-14.44, 3.57, 55.03], [-13.01, 4.92, 53.72], [-15.8, 2.11, 53.75], [-14.4, 0.67, 52.4], [-11.66, 3.51, 52.38], [-15.78, 4.91, 51.05], [-13.04, 2.12, 51.04], [-11.66, 0.66, 49.71], [-14.41, 3.52, 49.7], [-13.03, 4.92, 48.36], [-15.78, 2.12, 48.36], [-14.41, 0.66, 47.02], [-11.66, 3.52, 47.02], [-15.78, 4.92, 45.68], [-13.03, 2.12, 45.68], [-11.66, 0.66, 44.34], [-14.41, 3.52, 44.34], [-13.03, 4.92, 43.0], [-15.78, 2.12, 43.0], [-14.41, 0.66, 41.66], [-11.66, 3.52, 41.66], [-15.78, 4.92, 40.32], [-13.03, 2.12, 40.32], [-11.66, 0.66, 38.98], [-14.41, 3.52, 38.98], [-13.07, 4.94, 37.67], [-15.76, 2.11, 37.63], [-14.38, 0.67, 36.26], [-11.74, 3.52, 36.37], [-15.73, 4.88, 34.94], [-13.0, 2.1, 34.89], [-11.49, -1.05, 32.81], [-14.35, 3.54, 33.52], [-16.37, 2.56, 32.87], [-0.12, 4.07, 57.27], [-14.86, 5.73, 57.3], [-12.46, 1.36, 56.06], [-13.6, 2.76, 55.95], [-4.74, 4.91, 56.41], [-0.59, 0.58, 55.08], [-3.44, 3.57, 55.03], [-2.01, 4.92, 53.72], [-4.8, 2.11, 53.75], [-3.4, 0.67, 52.4], [-0.66, 3.51, 52.38], [-4.78, 4.91, 51.05], [-2.04, 2.12, 51.04], [-0.66, 0.66, 49.71], [-3.41, 3.52, 49.7], [-2.04, 4.92, 48.36], [-4.79, 2.12, 48.36], [-3.41, 0.66, 47.02], [-0.66, 3.52, 47.02], [-4.78, 4.92, 45.68], [-2.04, 2.12, 45.68], [-0.66, 0.66, 44.34], [-3.41, 3.52, 44.34], [-2.04, 4.92, 43.0], [-4.79, 2.12, 43.0], [-3.41, 0.66, 41.66], [-0.66, 3.52, 41.66], [-4.78, 4.92, 40.32], [-2.04, 2.12, 40.32], [-0.66, 0.66, 38.98], [-3.41, 3.52, 38.98], [-2.02, 4.89, 37.66], [-4.82, 2.15, 37.57], [-3.42, 0.6, 36.34], [-0.63, 3.5, 36.3], [-4.79, 5.05, 34.8], [-2.04, 2.06, 35.01], [-0.78, 0.46, 33.61], [-1.73, 4.06, 32.74], [-3.72, 3.18, 33.7], [-5.62, 4.07, 57.27], [-3.87, 5.73, 57.3], [-1.47, 1.36, 56.06], [-2.6, 2.76, 55.95]], "largest_force_eV_per_A": 0.068}, "notes_on_the_results": {"warnings": ["Si₃Ge's bare levels, and so the dipole, are those of its partly filled plane, and may be far from a real surface's. So may the line-up, where the crystals hardly bond.", "The joined cell has rearranged, moving an atom of Si in Si₃Ge by 2.1 Å, and another search could end elsewhere.", "Alone, the slab of Si₃Ge has rearranged, moving an atom of Si by 1.9 Å, much as in the joined cell. Its bare levels are that slab's, and the work is measured against it."]}, "run_times": ["structure search with the learned potential PET-MAD and D3 (240 atoms): 743 s on 16 vCPUs (AMD EPYC).", "r²SCAN+rVV10 potentials and edges of a bulk crystal in our DFT code, 2 runs (4 to 6 atoms): 4 to 6 s each on 16 vCPUs (AMD EPYC).", "HSE06 band edges of a bulk crystal in our DFT code, 2 runs (4 to 6 atoms): 7 to 15 s each on 16 vCPUs (AMD EPYC).", "r²SCAN+rVV10 relaxation of a slab in our DFT code, 2 runs (240 atoms): 468 to 1,983 s each on 60 vCPUs (AMD EPYC).", "r²SCAN+rVV10 single point of a slab in our DFT code (240 atoms): 282 s on 60 vCPUs (Intel Xeon).", "r²SCAN+rVV10 relaxation of a slab in our DFT code, 2 runs (120 atoms): 118 to 318 s each on 16 vCPUs (AMD EPYC, Intel Xeon).", "r²SCAN+rVV10 single point of a slab in our DFT code, 2 runs (120 atoms): 95 to 146 s each on 16 vCPUs (AMD EPYC)."]}